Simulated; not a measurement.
{"series": "The (010) films of TiSi2 (C49) with both faces ending in Si that, as cut, lies 1.99 Å above the next layer, of Ti", "what_changes": "the thickness", "about": "These values are gathered from the members' own records, and the series may have further members that aren't given here. A pair of members is compared in the methods that have both. The methods disagree on it if two put it in opposite orders, each by more than any stated margin, and it's otherwise too close to tell if one is within that margin. Signs are counted likewise. A percentage is null where the mean size is within the margin. Agreement between methods doesn't show that they're right.", "quantities": [{"quantity": "the ballistic conductance per area along [100], in 1/(fΩ m²)", "methods_and_checks": ["Plane-wave DFT in VASP, for perfect, free-standing cuts through the crystal, relaxed in r²SCAN in their shortest repeat, and scaled to each other method's lattice. Sizes are nominal. The ballistic conductance counts the open channels at 300 K, and isn't a resistivity. It hasn't been checked against measurements."], "members": [{"member": "0.90 nm, of Ti2Si6", "r²SCAN": 0.829, "PBEsol": 0.837, "RPBE": 0.828}, {"member": "1.58 nm, of Ti4Si10", "r²SCAN": 0.512, "PBEsol": 0.51, "RPBE": 0.509}, {"member": "2.25 nm, of Ti6Si14", "r²SCAN": 0.446, "PBEsol": 0.448, "RPBE": 0.437}, {"member": "2.93 nm, of Ti8Si18", "r²SCAN": 0.411, "PBEsol": 0.424, "RPBE": 0.413}, {"member": "4.28 nm, of Ti12Si26", "r²SCAN": 0.372, "PBEsol": 0.384, "RPBE": 0.367}, {"member": "4.96 nm, of Ti14Si30", "r²SCAN": 0.37, "PBEsol": 0.383, "RPBE": 0.367}], "agreement": {"margin": 0.01, "all methods": {"on_each_member's_sign": {"agree": 6, "disagree": 0}, "on_each_pair's_order": {"agree": 14, "disagree": 0, "too_close_to_tell": 1}}, "PBEsol against r²SCAN": {"on_each_member's_sign": {"agree": 6, "disagree": 0}, "on_each_pair's_order": {"agree": 14, "disagree": 0, "too_close_to_tell": 1}, "mean_difference": 0.00767, "mean_absolute_difference_as_percent_of_the_mean_size": 1.7, "mean_absolute_difference_in_changes_between_members_as_percent_of_their_mean_size": 4.1}, "RPBE against r²SCAN": {"on_each_member's_sign": {"agree": 6, "disagree": 0}, "on_each_pair's_order": {"agree": 14, "disagree": 0, "too_close_to_tell": 1}, "mean_difference": -0.00317, "mean_absolute_difference_as_percent_of_the_mean_size": 0.8, "mean_absolute_difference_in_changes_between_members_as_percent_of_their_mean_size": 2.4}}}, {"quantity": "the ballistic conductance per area along [001], in 1/(fΩ m²)", "methods_and_checks": ["Plane-wave DFT in VASP, for perfect, free-standing cuts through the crystal, relaxed in r²SCAN in their shortest repeat, and scaled to each other method's lattice. Sizes are nominal. The ballistic conductance counts the open channels at 300 K, and isn't a resistivity. It hasn't been checked against measurements."], "members": [{"member": "0.90 nm, of Ti2Si6", "r²SCAN": 0.786, "PBEsol": 0.786, "RPBE": 0.78}, {"member": "1.58 nm, of Ti4Si10", "r²SCAN": 0.528, "PBEsol": 0.532, "RPBE": 0.524}, {"member": "2.25 nm, of Ti6Si14", "r²SCAN": 0.47, "PBEsol": 0.464, "RPBE": 0.458}, {"member": "2.93 nm, of Ti8Si18", "r²SCAN": 0.439, "PBEsol": 0.442, "RPBE": 0.428}, {"member": "4.28 nm, of Ti12Si26", "r²SCAN": 0.413, "PBEsol": 0.413, "RPBE": 0.4}, {"member": "4.96 nm, of Ti14Si30", "r²SCAN": 0.405, "PBEsol": 0.409, "RPBE": 0.392}], "agreement": {"margin": 0.01, "all methods": {"on_each_member's_sign": {"agree": 6, "disagree": 0}, "on_each_pair's_order": {"agree": 14, "disagree": 0, "too_close_to_tell": 1}}, "PBEsol against r²SCAN": {"on_each_member's_sign": {"agree": 6, "disagree": 0}, "on_each_pair's_order": {"agree": 14, "disagree": 0, "too_close_to_tell": 1}, "mean_difference": 0.000833, "mean_absolute_difference_as_percent_of_the_mean_size": 0.6, "mean_absolute_difference_in_changes_between_members_as_percent_of_their_mean_size": 2.8}, "RPBE against r²SCAN": {"on_each_member's_sign": {"agree": 6, "disagree": 0}, "on_each_pair's_order": {"agree": 14, "disagree": 0, "too_close_to_tell": 1}, "mean_difference": -0.00983, "mean_absolute_difference_as_percent_of_the_mean_size": 1.9, "mean_absolute_difference_in_changes_between_members_as_percent_of_their_mean_size": 2.9}}}, {"quantity": "the excess energy over the bulk and any surplus element, for the nominal surface, as a mean of both faces, in J/m²", "methods_and_checks": ["Plane-wave DFT in VASP, for perfect, free-standing cuts through the crystal, relaxed in r²SCAN in their shortest repeat, and scaled to each other method's lattice. Sizes are nominal. The ballistic conductance counts the open channels at 300 K, and isn't a resistivity. It hasn't been checked against measurements."], "members": [{"member": "0.90 nm, of Ti2Si6", "r²SCAN": 2.0, "PBEsol": 1.8, "RPBE": 1.64}, {"member": "1.58 nm, of Ti4Si10", "r²SCAN": 1.92, "PBEsol": 1.72, "RPBE": 1.56}, {"member": "2.25 nm, of Ti6Si14", "r²SCAN": 1.92, "PBEsol": 1.72, "RPBE": 1.56}, {"member": "2.93 nm, of Ti8Si18", "r²SCAN": 1.92, "PBEsol": 1.72, "RPBE": 1.56}, {"member": "4.28 nm, of Ti12Si26", "r²SCAN": 1.92, "PBEsol": 1.72, "RPBE": 1.56}, {"member": "4.96 nm, of Ti14Si30", "r²SCAN": 1.92, "PBEsol": 1.72, "RPBE": 1.56}], "agreement": {"margin": 0.03, "all methods": {"on_each_member's_sign": {"agree": 6, "disagree": 0}, "on_each_pair's_order": {"agree": 5, "disagree": 0, "too_close_to_tell": 10}}, "PBEsol against r²SCAN": {"on_each_member's_sign": {"agree": 6, "disagree": 0}, "on_each_pair's_order": {"agree": 5, "disagree": 0, "too_close_to_tell": 10}, "mean_difference": -0.2, "mean_absolute_difference_as_percent_of_the_mean_size": 10.3, "mean_absolute_difference_in_changes_between_members_as_percent_of_their_mean_size": null}, "RPBE against r²SCAN": {"on_each_member's_sign": {"agree": 6, "disagree": 0}, "on_each_pair's_order": {"agree": 5, "disagree": 0, "too_close_to_tell": 10}, "mean_difference": -0.36, "mean_absolute_difference_as_percent_of_the_mean_size": 18.6, "mean_absolute_difference_in_changes_between_members_as_percent_of_their_mean_size": null}}}]}